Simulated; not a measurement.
{"material": "amorphous Sb₁₄Ge₁₂Se₅₉.₂S₁₄.₈", "family": "chalcogenide glasses", "design": {"Ge": 12, "As": 0, "Sb": 14, "Si": 0, "Ga": 0, "chalcogens": {"Se": 80, "S": 20}}, "nominal_atomic_percent": {"Sb": 14, "Ge": 12, "Se": 59.2, "S": 14.8}, "method": "One small cell of this glass. Two learned potentials were used, both NEPs fitted to r²SCAN-D3. The second is the first, fitted further with 1,739 structures of Sb with S, Se or Te. The second quenched this cell from the melt, at the density of its own larger glasses. The first's quench, which is also among the runs, only gave the glass's own record its density. r²SCAN-D3 in the DFT code relaxed the atoms without spin, with the volume held, and HSE06 was run on the result. A gap lies between a cell's highest filled and lowest empty levels at Γ. The gap without tail states leaves about four orbitals per hundred atoms out of each band. The formation energy is from the elements' crystals, with no correction. The quench is many orders of magnitude faster than any real melt's, and the glass has no hydrogen or pores, so a deposited film may be denser or lighter. This composition may crystallise or unmix when it is really melted. The potentials' structures are approximate, which can leave the gaps a little too narrow, and the second's haven't been compared with measurements.", "check_against_measurements": "None of these values has been checked against measurements.", "atoms_in_the_cell": {"Ge": 10, "S": 12, "Sb": 10, "Se": 47}, "shows_crystalline_order": false, "formation_energy_ev_per_atom": -0.114, "r2scan_gap_ev": null, "r2scan_gap_without_tail_states_ev": 1.703, "hse06_gap_ev": null, "hse06_gap_without_tail_states_ev": 2.255, "relaxation": {"converged": true, "largest_force_left_ev_per_angstrom": 0.021}, "structure_from_the_learned_potential": {"cubic_cell_side_angstrom": 13.547, "positions_angstrom": {"Ge": [[2.686, 10.991, 10.436], [6.457, 6.38, 1.276], [13.436, 3.576, 6.987], [4.247, 7.033, 10.91], [6.437, 4.661, 11.797], [3.236, 0.329, 9.219], [0.845, 9.672, 4.777], [11.324, 10.741, 6.09], [5.019, 1.468, 12.159], [11.946, 3.297, 9.651]], "S": [[7.853, 3.94, 5.684], [3.578, 7.322, 5.137], [7.922, 1.329, 8.35], [12.87, 11.317, 4.597], [2.501, 10.655, 5.979], [11.509, 4.677, 6.518], [6.982, 2.541, 12.18], [12.987, 1.374, 6.95], [11.445, 3.367, 11.825], [0.428, 4.061, 9.109], [9.655, 11.554, 12.722], [7.774, 6.016, 13.024]], "Sb": [[4.815, 9.859, 0.161], [8.382, 12.464, 8.149], [11.682, 6.17, 0.637], [11.186, 7.929, 8.365], [12.742, 9.221, 12.092], [2.092, 6.347, 6.849], [6.988, 1.605, 6.108], [1.187, 6.543, 2.535], [9.025, 9.171, 12.891], [7.265, 11.511, 4.411]], "Se": [[6.164, 4.124, 2.029], [10.323, 8.715, 5.269], [6.249, 13.524, 3.017], [9.746, 1.652, 3.605], [0.049, 7.707, 5.885], [11.252, 7.432, 10.943], [11.803, 1.057, 8.809], [7.728, 13.187, 1.236], [0.626, 6.456, 13.499], [6.95, 5.02, 9.497], [1.952, 7.505, 10.475], [4.775, 2.68, 6.973], [4.304, 4.435, 3.374], [10.357, 4.636, 8.43], [9.192, 1.498, 1.338], [7.861, 7.574, 2.801], [9.195, 3.933, 3.984], [5.691, 12.723, 12.007], [1.558, 4.191, 5.455], [7.756, 9.621, 1.627], [3.908, 1.898, 0.695], [4.312, 7.427, 1.114], [9.904, 12.664, 6.027], [1.222, 12.752, 9.782], [6.208, 12.073, 6.731], [12.155, 10.367, 8.273], [11.282, 8.839, 0.789], [11.327, 11.335, 11.293], [8.217, 8.897, 6.342], [5.125, 6.334, 8.793], [12.221, 6.073, 3.16], [2.771, 13.404, 0.97], [0.705, 0.59, 1.826], [4.156, 5.085, 12.28], [12.861, 0.622, 13.484], [3.523, 11.686, 4.319], [3.326, 0.859, 6.884], [4.87, 12.116, 9.854], [2.44, 9.19, 8.877], [5.67, 8.881, 11.412], [2.383, 10.477, 12.73], [1.397, 9.14, 2.529], [5.236, 5.895, 5.036], [5.149, 10.077, 3.741], [13.419, 2.728, 12.592], [8.714, 8.773, 8.632], [3.559, 2.284, 10.471]]}}, "structure_relaxed_by_dft": {"cubic_cell_side_angstrom": 13.547, "positions_angstrom": {"Ge": [[2.443, 10.981, 10.368], [6.439, 6.701, 0.98], [0.084, 3.28, 7.017], [4.267, 7.082, 10.927], [6.348, 4.568, 11.748], [3.201, 0.233, 9.266], [0.492, 9.61, 4.653], [10.874, 10.549, 5.983], [5.162, 1.259, 12.455], [12.17, 2.762, 9.68]], "S": [[8.063, 3.79, 6.584], [3.641, 7.295, 5.064], [7.668, 0.755, 8.7], [12.199, 10.838, 4.222], [1.953, 10.645, 5.989], [11.676, 4.427, 6.807], [7.04, 2.573, 12.386], [13.217, 1.095, 6.739], [11.823, 2.573, 11.878], [0.699, 3.393, 9.166], [9.348, 12.211, 12.056], [7.605, 6.197, 12.639]], "Sb": [[4.625, 10.268, 0.002], [7.867, 11.939, 8.088], [11.317, 6.937, 0.34], [11.208, 7.746, 8.226], [12.547, 10.027, 11.362], [2.082, 6.358, 6.707], [7.024, 1.515, 6.429], [0.65, 6.687, 2.59], [8.906, 9.889, 12.483], [6.854, 11.269, 4.356]], "Se": [[6.682, 4.602, 2.037], [9.705, 8.497, 5.466], [6.992, 13.424, 2.904], [10.731, 2.449, 4.441], [13.483, 7.484, 5.606], [12.001, 7.574, 10.69], [11.467, 1.037, 8.104], [9.27, 13.068, 2.344], [0.27, 6.502, 13.54], [6.685, 4.691, 9.416], [1.938, 7.353, 10.602], [4.772, 2.676, 7.023], [4.96, 4.317, 3.592], [10.818, 4.577, 8.869], [10.279, 1.623, 2.295], [8.198, 7.975, 2.042], [8.848, 3.933, 4.541], [6.078, 12.722, 12.71], [1.589, 4.112, 5.429], [7.693, 10.144, 1.266], [4.046, 2.072, 0.923], [4.404, 7.77, 1.295], [9.485, 12.439, 6.038], [1.051, 12.761, 9.605], [5.754, 12.045, 6.542], [12.172, 10.22, 7.939], [11.349, 9.72, 0.164], [10.564, 11.47, 10.312], [7.868, 8.639, 6.917], [5.321, 6.537, 8.837], [11.609, 6.873, 2.89], [3.403, 13.532, 1.729], [1.032, 13.532, 1.632], [4.13, 5.144, 12.297], [0.76, 0.124, 12.865], [2.892, 11.959, 4.471], [3.147, 1.018, 7.019], [4.501, 11.843, 9.63], [2.029, 9.03, 8.994], [5.498, 9.086, 11.348], [2.108, 10.487, 12.66], [1.22, 9.244, 2.44], [5.342, 5.897, 5.299], [4.476, 10.542, 3.451], [0.36, 2.443, 12.606], [8.798, 8.151, 9.076], [3.726, 2.024, 10.682]]}}, "notes_on_the_results": {"why_null": "Values of r2scan_gap_ev and hse06_gap_ev that aren't known to be sound are left out."}, "run_times": ["the first learned potential's quench at 0.5 K/ps in LAMMPS, 4 melts to a run, 4 runs (399 to 400 atoms): 5,965 to 6,390 s each on 4 vCPUs (AMD EPYC).", "the second learned potential's quench at 0.5 K/ps in LAMMPS, 16 melts to a run: 10,046 s on 16 vCPUs (AMD EPYC).", "the second learned potential's quench of small cells in LAMMPS, 6 cells to a run: 103 s on 8 vCPUs (AMD EPYC).", "r²SCAN-D3 relaxation of the atoms in the DFT code, 6 cells to a run: 506 s on 16 vCPUs (Intel Xeon).", "HSE06 single point, 6 cells to a run: 271 s on 16 vCPUs (Intel Xeon).", "r²SCAN-D3 single point, 6 cells to a run: 100 s on 16 vCPUs (Intel Xeon)."]}